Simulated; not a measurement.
{"formula": "BaAc2MnS5", "space_group": "I4/mcm", "property": "magnetic ground state among collinear orders", "method": {"name": "r²SCAN+rVV10", "program": "dft", "known_error": "On insulators without a U in our tests, it told rightly whether a magnet has a net moment or is an antiferromagnet in 124 of 135, missed measured ordered moments by 0.4 μB on average, and gave an order to 9 of 22 that really have none."}, "notes": ["The moments are spins alone, and a site's is that within a sphere whose radius is about 0.4 of its atom's shortest bond.", "A label such as S2 counts that element's sites, in the structure's order.", "The values with spin–orbit coupling rest on a further run, with no atom moved and the spins started along c. All the others leave it out.", "Without a U, the gap in r²SCAN+rVV10 of a compound with moments on an open d shell can be several times too narrow."], "caution": "Some of these results are doubtful; see the notes after them.", "values": {"magnetic_order": "antiferromagnetic", "kind_of_order_is_decided_in_this_method": true, "net_moment_μB_per_formula_unit": 0.0, "site_moments_μB": {"Mn": [3.99, -3.99], "S2": [0.04, -0.04]}, "with_spin_orbit": {"sizes_of_spin_moments_μB": {"Mn": 3.99}}, "without_it_on_the_same_k_points": {"sizes_of_spin_moments_μB": {"Mn": 3.99}}, "list_of_orders": [{"order": "the ground state's order (spins opposed in all of the Mn–Mn pairs at 5.80 Å and all at 6.92 Å)", "energy_meV_per_magnetic_atom": -23}, {"order": "spins opposed in half of the Mn–Mn pairs at 5.80 Å and all at 6.92 Å", "energy_meV_per_magnetic_atom": -17.0}, {"order": "spins opposed in none of the Mn–Mn pairs at 5.80 Å and all at 6.92 Å", "energy_meV_per_magnetic_atom": -13.4}, {"order": "spins opposed in half of the Mn–Mn pairs at 5.80 Å and half at 6.92 Å", "energy_meV_per_magnetic_atom": -11.9}, {"order": "parallel spins", "energy_meV_per_magnetic_atom": 0}]}, "structure": {"cell": {"a": 8.201, "c": 13.841}, "sites": [["Ba", "4a", 0, 0, 0.25], ["Mn", "4b", 0, 0.5, 0.25], ["Ac", "8h", 0.1616, 0.6616, 0], ["S", "4c", 0, 0, 0], ["S", "16l", 0.1515, 0.6515, 0.3612]], "relaxed_in": "r²SCAN+rVV10", "starting_structure": "a guess, made by putting other elements into another crystal's structure, and relaxing or resizing it with learned potentials"}, "ground_state": {"method": "r²SCAN+rVV10", "program": "dft", "energy_above_hull_meV_per_atom": 0}, "notes_on_the_results": {"notes": ["By their coarse meshes of k-points, the list's energies can be several meV off.", "Spins are opposed in all of the Mn–Mn pairs at 5.80 Å and in all at 6.92 Å. The spins form alternating (101) layers, 3.5 Å apart.", "This is the lowest state found from seven collinear starts. The list's distances and energies, per Mn, are from rougher runs with fewer k-points, on the structure relaxed from parallel spins. With the full k-points, and relaxed only where that promised a gain, this state lies 23 meV per Mn below parallel spins. Relaxing this order promised next to no gain, so its structure is the one to which the parallel start relaxed. The list leaves out further states, from −9.6 up."]}}